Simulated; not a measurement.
{"series": "Adsorption of the compounds MCp2 on bare wurtzite ZnO(10-10)", "what_changes": "the central atom M", "about": "These values are gathered from the members' own records, and the series may have further members that aren't given here. A pair of members is compared in the methods that have both. The methods disagree on it if two put it in opposite orders, each by more than any stated margin, and it's otherwise too close to tell if one is within that margin. Signs are counted likewise. A percentage is null where the mean size is within the margin. Agreement between methods doesn't show that they're right.", "quantities": [{"quantity": "adsorption energy, in eV", "methods_and_checks": ["Plane-wave PAW DFT, with one adsorbate in a periodic slab's cell. A learned potential proposed the poses, r²SCAN+rVV10 relaxed the best, and the other functionals took its lowest structure, which they relaxed again on metals and left as it was elsewhere, so another form may be lower in them. Each value is for the lowest structure found in which the adsorbate stays whole, counted from the clean slab and the free adsorbate, and is negative for binding. A member that reacted in every start, or in effect in its lowest structure, is missing. Reactions weren't searched for and no barrier was calculated, so a member with no remark on a lower product may be only metastable too. Members can also differ in their cell, as each one's coverage shows, and unlike surfaces in their slab's thickness and in how fully they're ended."], "members": [{"member": "MgCp2", "note": "0.7 per nm²; Mg bonded to the surface's O at 1.99 Å, with 5 Mg–C bonds much stretched; its class is unchecked against measurements; its own record has a doubt", "r²SCAN+rVV10": -3.25, "rev-vdW-DF2": -2.87, "RPBE-D3": -3.17, "HSE06-D3": -3.28, "ωB97M-V": -3.26}, {"member": "CoCp2", "note": "0.7 per nm²; C bonded to the surface's Zn at 2.36 Å; its class is unchecked against measurements; its own record has a doubt", "r²SCAN+rVV10": -1.3, "rev-vdW-DF2": -1.1, "RPBE-D3": -1.12, "HSE06-D3": -1.2}, {"member": "RuCp2", "note": "0.7 per nm²; Ru bonded to the surface's Zn at 2.92 Å; its class is unchecked against measurements", "r²SCAN+rVV10": -1.1, "rev-vdW-DF2": -0.83, "RPBE-D3": -1.26, "HSE06-D3": -1.07, "ωB97M-V": -1.09}], "agreement": {"margin": 0.05, "all methods": {"on_each_member's_sign": {"agree": 3, "disagree": 0}, "on_each_pair's_order": {"agree": 2, "disagree": 1}}, "rev-vdW-DF2 against r²SCAN+rVV10": {"on_each_member's_sign": {"agree": 3, "disagree": 0}, "on_each_pair's_order": {"agree": 3, "disagree": 0}, "mean_difference": 0.283, "mean_absolute_difference_as_percent_of_the_mean_size": 15.0, "mean_absolute_difference_in_changes_between_members_as_percent_of_their_mean_size": 8.4}, "RPBE-D3 against r²SCAN+rVV10": {"on_each_member's_sign": {"agree": 3, "disagree": 0}, "on_each_pair's_order": {"agree": 2, "disagree": 1}, "mean_difference": 0.0333, "mean_absolute_difference_as_percent_of_the_mean_size": 7.4, "mean_absolute_difference_in_changes_between_members_as_percent_of_their_mean_size": 15.8}, "HSE06-D3 against r²SCAN+rVV10": {"on_each_member's_sign": {"agree": 3, "disagree": 0}, "on_each_pair's_order": {"agree": 3, "disagree": 0}, "mean_difference": 0.0333, "mean_absolute_difference_as_percent_of_the_mean_size": 2.8, "mean_absolute_difference_in_changes_between_members_as_percent_of_their_mean_size": 6.0}, "ωB97M-V against r²SCAN+rVV10": {"on_each_member's_sign": {"agree": 2, "disagree": 0}, "on_each_pair's_order": {"agree": 1, "disagree": 0}, "mean_difference": 0.0, "mean_absolute_difference_as_percent_of_the_mean_size": 0.5, "mean_absolute_difference_in_changes_between_members_as_percent_of_their_mean_size": 0.9}}}]}